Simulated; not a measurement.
{"formula": "Ti3IrAl2C", "space_group": "Fd-3m", "property": "plasma frequency and Fermi velocity", "method": {"name": "r²SCAN", "program": "The DFT code and BoltzTraP2 26.3.1", "known_error": "In our tests on 28 metals, its plasma frequencies missed the measured ones by 13% in the median and were mostly too high, most of all in the magnets Fe and FeSn, at 1.7 and 2.6 times the measured."}, "notes": ["BoltzTraP2 interpolated the bands from 145 irreducible k-points. The sums over the Fermi surface are at 300 K, without spin–orbit coupling. The plasma frequency is Drude's, unscreened. All electrons are taken to have one mean free path λ, which isn't calculated. Correlations that make electrons heavier are left out."], "structure": {"origin_choice": 2, "cell": {"a": 11.563}, "sites": [["Ti", "48f", 0.4377, 0.125, 0.125], ["Ir", "16c", 0, 0, 0], ["Al", "32e", 0.21, 0.21, 0.21], ["C", "16d", 0.5, 0.5, 0.5]], "relaxed_in": "r²SCAN", "starting_structure": "a guess, made by putting other elements into another crystal's structure, and relaxing or resizing it with learned potentials"}, "values": {"plasma_frequency_eV": 1.32, "rms_fermi_velocity_1e5_m_per_s": 1.33, "resistivity_times_mean_free_path_1e-16_ohm_m2": 42.7}, "ground_state": {"method": "r²SCAN", "program": "dft", "energy_above_hull_meV_per_atom": 0, "magnetic_order": "none"}, "notes_on_the_results": {"notes": ["On their own k-mesh, these sums have 0.52 states per eV and atom at the Fermi level.", "The remaining notes are on the crystal's structure and ground state.", "Spin–orbit coupling takes the ground state's density of states at the Fermi level from 0.57 to 0.69 per eV per atom."]}, "run_times": {"this_property": ["r²SCAN single point with band energies, 7 runs (28 atoms, 5×5×5 k-mesh): from 18 s (bands at 29 k-points) to 69 s (bands at 320 k-points) on 16 vCPUs, summing to 3.8 min.", "BoltzTraP2, band interpolation and Boltzmann transport, 4 runs (28 atoms): from 2 s (10 bands, 16 irreducible k-points) to 3 s (11 bands, 145 irreducible k-points) on 4 vCPUs (AMD EPYC), summing to 10 s.", "Together these used 61 vCPU-minutes."]}}